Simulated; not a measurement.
{"formula": "FrAuCl4", "space_group": "C2/c", "property": "orbital make-up of the electronic states", "method": {"name": "r²SCAN+rVV10, with Löwdin's projections of the states", "program": "our DFT code", "known_error": "In our tests on 61 crystals, our DFT code and VASP agreed within 0.05 eV on a centre and 1 point on a share nine times in ten, but another choice of orbitals often changes a share by 10 to 60% of itself, and typically moves a centre by 0.1 eV, or by 0.3 for an early metal's d and 0.7 for a metal's p."}, "notes": ["Our DFT code projects the states on free atoms' orbitals, made orthogonal by Löwdin's method, and our own script averages over energy, so counts and shares are approximate.", "A shell's centre is the mean energy of the middle 80% of its filled states, over all its element's atoms, and its marks are the means around their 10% and 90% points. Its count includes its share of the bonds, so a formally empty shell has one too.", "Energies are from the valence-band top, and states are counted down to −12 eV, or −17 for Cl 3p. A shell may have gaps between its marks, so its centre is a mean and needn't be a level. Weight in a distant band can pull a mark far out, and the centre too.", "The shares of the highest filled and the lowest empty state are means over any states that are degenerate with them. Those within 0.3 eV can differ, since a flatter band nearby can outweigh that state.", "The rest of the states lies in shells that aren't named, such as most elements' outer s, or in no orbital, as between the atoms. Most metals' empty p shells aren't projected on, so their neighbours' counts and shares take in part of that weight.", "These states are calculated without spin–orbit coupling, which would split Au 5d.", "The remaining notes are on the crystal's structure and ground state.", "Nearly all the compounds of Fr from which the hull is built are copies of like elements' compounds, so a missing competing phase is likelier than usual.", "In our tests on compounds of Rh, Ir, Pd, Pt or Au with oxygen or a halogen, the gap in r²SCAN+rVV10 was typically 30 to 50% narrower than HSE06's, which may itself be too wide."], "caution": "The crystal's structure or ground state is in some doubt; see the notes after the results.", "structure": {"cell": {"a": 13.452, "b": 6.272, "c": 9.427, "beta": 110.29}, "sites": [["Fr", "4e", 0, 0.1601, 0.25], ["Au", "4c", 0.25, 0.25, 0], ["Cl", "8f", 0.0764, 0.3452, 0.9461], ["Cl", "8f", 0.2237, 0.0441, 0.6301]], "relaxed_in": "r²SCAN+rVV10", "starting_structure": "a guess, made by putting other elements into another crystal's structure, with its cell estimated from like compounds, by learned potentials and a fit to DFT's volumes"}, "values": {"filled_shells": {"Au 5d": {"electrons_per_atom": 9.0, "centre_eV": -3.56, "lower_mark_eV": -5.3, "upper_mark_eV": -0.9}, "Cl 3p": {"electrons_per_atom": 5.4, "centre_eV": -1.51, "lower_mark_eV": -4.5, "upper_mark_eV": -0.3}}, "shares_within_0.3_eV_of_the_valence_band_top_percent": {"Cl 3p": 85, "Au 5d": 13, "the rest": 1}, "shares_within_0.3_eV_of_the_conduction_band_bottom_percent": {"Cl 3p": 64, "Au 5d": 32, "the rest": 4}, "shares_of_the_highest_filled_state_percent": {"Cl 3p": 82, "Au 5d": 16, "the rest": 2}, "shares_of_the_lowest_empty_state_percent": {"Cl 3p": 63, "Au 5d": 33, "the rest": 5}}, "ground_state": {"method": "r²SCAN+rVV10", "program": "our DFT code", "energy_above_hull_meV_per_atom": 0, "magnetic_order": "none"}, "notes_on_the_results": {"notes": ["The remaining notes are on the crystal's structure and ground state.", "The crystal's relaxation moved far from the starting structure."]}, "run_times": {"this_property": ["Our DFT code, r²SCAN+rVV10 single point with density of states (12 atoms, 75 k-points, 700-point k-mesh for the density of states): 64 s on 16 vCPUs (Intel Xeon)."]}}